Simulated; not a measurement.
{"property": "how strain changes a point defect's energies", "host": "monoclinic ZrO2", "formula": "ZrO2", "defect": "Sr on a site of Zr", "symbol": "Sr_Zr", "method": "Plane-wave PAW DFT, in a supercell of 144 sites with one k-point away from Γ, Gaussian smearing of 0.01 eV and no symmetry, at 0 K and without vibrations, dispersion or spin–orbit coupling. Each charge starts from its own lowest site, structure and spin, which a search of many sites, rebonded shapes and random moves had found in r²SCAN and HSE06, without strain and with an older build. HSE06 relaxed the atoms to 0.005 eV/Å without strain, and to 0.01 at each strain of the series. DD-r²SCAN and r²SCAN each moved the atoms again, without strain. Each method has its own lattice and elastic constants, and its cutoff's middle is 510 eV in HSE06, 570 eV in DD-r²SCAN and 570 eV in r²SCAN. DD-r²SCAN is a dielectric-dependent global hybrid on r²SCAN, whose 20.6% of exact exchange is the inverse of r²SCAN's optical permittivity. Each relaxed cell was searched for lower electronic states. A strained one starts from the unstrained structure and magnetic order, so another form may come lower under strain. Dipoles come from the stress less the perfect supercell's, averaged over the defect's own symmetry. Charged formation energies have Kumagai and Oba's correction, with r²SCAN's static permittivity and its slope in the strain. Their dipoles take the band edge's own slope, in place of the program's estimated offset.", "known_error": "Against measurements, and as a share of their mean size, HSE06 missed the volumes of 12 dopants in Si, Ge, GaAs and diamond by 20% on average, the pressure shifts of 16 levels in Si, Ge, GaAs and InP by 19%, and the traceless dipoles of 6 defects in Si and diamond by 26%, with every clear sign right. Most of those levels' shifts are largely the band's own. No other host was checked, and so no oxide or nitride.", "definitions": "Strain and stress are positive in tension. The conventional cell's a lies along x and its b in the plane of x and y, and tensors are listed as xx, yy, zz, yz, xz and xy. The elastic dipole is minus the formation energy's slope in the strain, with the atoms' chemical potentials fixed. The relaxation volume is that energy's slope in the pressure, where 1 Å³ is 6.24 meV/GPa. It's the crystal's change of volume at a fixed number of sites. An atom's listed neighbours are only its nearest, and may leave out bonds that are over about a tenth longer. A charged defect's values depend on where its electrons go, and have the Fermi level tied to the valence band's top unless they name the conduction band. Where a strain splits either edge, dipoles and slopes take its mean, while the series takes the highest valence state and the lowest conduction one. Under biaxial strain the crystal is a film on the named plane with a free face, and under uniaxial stress a bar along the named direction with free sides, both by linear elasticity. The values hold only for the printed form and its copies under the host's symmetry. Any form on an unlike site or along an unlike bond wasn't strained, though it can lie close in energy and have slopes of the other sign.", "notes": ["By the search it can also take the charge 0 and +2, at which it wasn't strained."], "host_crystal": {"space_group": "P2_1/c", "a_b_c_Å": {"HSE06": [5.15, 5.197, 5.323], "DD-r²SCAN": [5.135, 5.199, 5.305], "r²SCAN": [5.153, 5.225, 5.33]}, "β_in_HSE06_degrees": 99.6, "volume_per_atom_Å3": {"HSE06": 11.71, "DD-r²SCAN": 11.65, "r²SCAN": 11.8}, "bulk_modulus_GPa": {"HSE06": 203, "DD-r²SCAN": 185, "r²SCAN": 176}, "elastic_constants_in_HSE06_GPa": {"C11": 344, "C12": 177, "C13": 107, "C15": 45, "C22": 393, "C23": 170, "C25": -6, "C33": 293, "C35": 1, "C44": 87, "C46": -10, "C55": 92, "C66": 130}, "band_gap_eV": {"HSE06": 5.3, "DD-r²SCAN": 6.02, "r²SCAN": 4.15}, "gap_under_pressure_meV_per_GPa": {"HSE06": -3.6, "DD-r²SCAN": 1.9, "r²SCAN": 0.8}, "dipole_to_add_per_unit_charge_for_the_conduction_band_in_HSE06_eV": [0.1, 3.7, -3.5, 0.0, -2.1, 0.0]}, "states": [{"charge": -2, "net_spin_μB": 0, "structure_in_HSE06": {"point_group_within_0.1_Å": "1", "in_words": "One Sr has 7 O at 2.28 to 2.46 Å, and lies on a site of Zr, which in the perfect crystal has 7 neighbours at a mean 2.15 Å.", "nearest_atoms_Å": ["Sr 0.00 0.00 0.00", "O -1.95 1.10 -0.43", "O -1.23 -1.78 0.76", "O 0.81 1.56 1.54", "O -0.81 -0.78 -2.13", "O 1.27 1.61 -1.31", "O 1.73 -1.29 -1.14", "O 1.23 -1.22 1.75"]}, "Bader_charges_and_volumes_in_HSE06": "Sr +1.58 e and 14.1 Å³; the perfect host's O -1.36 e and 12.7 Å³; the perfect host's Zr +2.73 e and 9.8 Å³", "elastic_dipole_eV": {"HSE06": [24.3, 18.8, 10.9, -0.4, 1.7, 2.5], "DD-r²SCAN": [24.8, 18.9, 11.6, -0.4, 2.0, 2.5], "r²SCAN": [23.4, 17.9, 10.7, -0.4, 2.1, 2.3]}, "relaxation_volume_Å3": {"HSE06": 13.4, "DD-r²SCAN": 14.5, "r²SCAN": 14.3}, "relaxation_volume_with_the_Fermi_level_at_the_conduction_band_Å3": {"HSE06": 14.6, "DD-r²SCAN": 13.9, "r²SCAN": 14.1}, "slopes_of_the_formation_energy": {"meV_per_%_of_biaxial_strain": {"(0 0 1)": {"HSE06": -321, "DD-r²SCAN": -313, "r²SCAN": -298}}, "meV_per_%_of_strain_under_uniaxial_stress": {"[1 0 0]": {"HSE06": -145, "DD-r²SCAN": -150, "r²SCAN": -141}}}}], "agreement_of_the_methods": "Each of the defect's volumes and slopes has 3 methods. Of the 4 that aren't close to zero, they agree on every sign, and their range is a median 6% of the largest size.", "series_in_HSE06": {"hydrostatic_pressure": {"volume_change_%": [-1.5, 0.0, 1.5], "pressure_GPa": [2.91, 0.0, -3.05], "band_gap_eV": [5.294, 5.296, 5.311], "charge_-2": {"change_in_formation_energy_meV": [260, 0, -253], "mean_distance_from_Sr_to_its_7_nearest_O_Å": [2.368, 2.379, 2.393]}}, "biaxial_strain_on_(0 0 1)": {"strain_%": [-2.0, -1.0, 0.0, 1.0, 2.0], "stress_GPa": [-8.19, -4.09, 0.0, 3.97, 7.74], "volume_change_per_unit_strain": 1.05, "band_gap_eV": [5.553, 5.396, 5.296, 5.226, 5.17], "rise_of_the_valence_top_beyond_its_mean_slope_meV": [-42, -12, 0, -10, -36], "charge_-2": {"change_in_formation_energy_meV": [648, 338, 0, -307, -586], "mean_distance_from_Sr_to_its_7_nearest_O_Å": [2.363, 2.368, 2.379, 2.392, 2.404]}}, "uniaxial_stress_along_[1 0 0]": {"strain_%": [-1.0, 0.0, 1.0], "stress_GPa": [-2.3, 0.0, 2.43], "volume_change_per_unit_strain": 0.47, "band_gap_eV": [5.296, 5.296, 5.285], "charge_-2": {"change_in_formation_energy_meV": [142, 0, -149], "mean_distance_from_Sr_to_its_7_nearest_O_Å": [2.377, 2.379, 2.383]}}}, "run_times": ["HSE06 relaxation and search for lower states of the perfect supercell, in the DFT code (144 atoms): 37 s on one H200.", "HSE06 relaxation and search for lower states, in the DFT code (144 atoms): 33 s on one H100.", "HSE06 relaxations and searches for lower states under strain of the perfect supercell, in the DFT code, 2 runs (144 atoms): 54 to 107 s each on one H100.", "HSE06 relaxations and searches for lower states under strain of the perfect supercell, in the DFT code (144 atoms): 51 s on one H200.", "HSE06 relaxations and searches for lower states under strain, in the DFT code (144 atoms): 228 s on one H100.", "DD-r²SCAN relaxation and search for lower states of the perfect supercell, in the DFT code (144 atoms): 49 s on one H200.", "DD-r²SCAN relaxation and search for lower states, in the DFT code (144 atoms): 64 s on one H100.", "r²SCAN relaxation and search for lower states of the perfect supercell, in the DFT code (144 atoms): 147 s on 8 vCPUs (AMD EPYC).", "r²SCAN relaxation and search for lower states, in the DFT code (144 atoms): 167 s on 8 vCPUs (AMD EPYC)."]}